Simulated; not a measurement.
{"formula": "La8Ti", "space_group": "I4/mmm", "property": "orbital make-up of the electronic states", "method": {"name": "r²SCAN, with Löwdin's projections of the states", "program": "our DFT code", "known_error": "In our tests on 61 crystals, our DFT code and VASP agreed within 0.05 eV on a centre and 1 point on a share nine times in ten, but another choice of orbitals often changes a share by 10 to 60% of itself, and typically moves a centre by 0.1 eV, or by 0.3 for an early metal's d and 0.7 for a metal's p."}, "notes": ["Our DFT code projects the states on free atoms' orbitals, made orthogonal by Löwdin's method, and our own script averages over energy, so counts and shares are approximate.", "A shell's centre is the mean energy of the middle 80% of its filled states, over all its element's atoms, and its marks are the means around their 10% and 90% points. Its count includes its share of the bonds, so a formally empty shell has one too.", "Energies are from the Fermi level, and states are counted down to −12 eV, or −17 for La 5d and Ti 3d. A shell may have gaps between its marks, so its centre is a mean and needn't be a level. Weight in a distant band can pull a mark far out, and the centre too.", "Densities of states are of both spins, and are converged to about 5%, except beside narrow peaks and in dips. Those at the Fermi level are averaged over about 0.1 eV, so beside a steep edge they take in its tail.", "The rest of the states lies in shells that aren't named, such as most elements' outer s, or in no orbital, as between the atoms. Most metals' empty p shells aren't projected on, so their neighbours' counts and shares take in part of that weight.", "The d shell of La is wide enough to take in part of the neighbours' states, so its weight in the filled states and at the Fermi level can be too high.", "The f shell of La is empty in the free atom, so its count is mixed in from other states, and its weight in the filled states and at the Fermi level depends much on the projection.", "The remaining notes are on the crystal's structure and ground state.", "r²SCAN can give a metal moments that are too large, or that the real one lacks, and can choose the wrong order."], "structure": {"cell": {"a": 10.931, "c": 5.227}, "sites": [["La", "8h", 0.3386, 0.3386, 0], ["La", "8i", 0.3269, 0, 0], ["Ti", "2a", 0, 0, 0]], "relaxed_in": "r²SCAN", "starting_structure": "a guess, made by putting other elements into a known structure and scaling its cell"}, "values": {"filled_shells": {"La 5d": {"electrons_per_atom": 2.3, "centre_eV": -1.02, "lower_mark_eV": -1.8, "upper_mark_eV": -0.2}, "La 4f": {"electrons_per_atom": 0.1, "centre_eV": -0.65, "lower_mark_eV": -1.4, "upper_mark_eV": -0.1}, "Ti 3d": {"electrons_per_atom": 2.6, "centre_eV": -0.87, "lower_mark_eV": -1.4, "upper_mark_eV": -0.3}}, "states_at_the_fermi_level_per_eV_per_atom": 1.26, "mean_states_per_eV_per_atom_in_ranges_from_the_fermi_level": {"−1.5 to 0 eV": 1.57, "−0.3 to 0 eV": 1.21, "0 to 0.3 eV": 1.32, "0 to 1.5 eV": 1.73}, "shares_at_the_fermi_level_percent": {"La 5d": 73, "Ti 3d": 9, "La 4f": 9, "the rest": 10}, "states_at_the_fermi_level_per_eV_per_atom_of_its_element": {"La 5d": 1.03, "La 4f": 0.12, "Ti 3d": 1.01}}, "ground_state": {"method": "r²SCAN", "program": "our DFT code", "energy_above_hull_meV_per_atom": 92, "magnetic_order": "ferromagnetic"}, "notes_on_the_results": {"notes": ["Within 1.5 eV of the Fermi level the density of states, per eV and atom and averaged over about 0.1 eV, is highest (2.03) at the upper end of that range. Within 1.5 eV of the Fermi level it is lowest (1.13) at −0.40 eV."]}, "run_times": {"this_property": ["Our DFT code, r²SCAN single point with density of states (9 atoms, 8×8×8 k-mesh, 14×14×14 k-mesh for the density of states, spin-polarised): 2.0 min on 16 vCPUs (AMD EPYC)."]}}